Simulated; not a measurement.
{"series": "Wet etching by F⁻, with 2 further water molecules: M(OH)₂ with two M′H₃ groups, one of which leaves", "what_changes": "the elements M and M′", "about": "These values are gathered from the members' own records, and the series may have further members that aren't given here. A pair of members is compared in the methods that have both. The methods disagree on it if two put it in opposite orders, each by more than any stated margin, and it's otherwise too close to tell if one is within that margin. Signs are counted likewise. A percentage is null where the mean size is within the margin. Agreement between methods doesn't show that they're right.", "quantities": [{"quantity": "the free-energy barrier at 25 °C, in kJ/mol, as the largest rise from the separate reactants, their complex or an intermediate", "methods_and_checks": ["Each cluster is a free molecule, whose name gives the bond that breaks after a dash, or as atoms 1 and 2 of its SMILES, and one step's rate isn't a film's etch rate. The functionals' values are def2-TZVPD single points by PySCF 2.15.1, in SMD water unless another continuum is named, on B3LYP-D4's structures, which a learned potential proposed, and with B3LYP-D4's vibrations. Any CCSD(T) is Psi4 1.11's DLPNO, with MP2's correction to the basis limit and ωB97M-V's solvation. The separate reactants are the cluster alone, and the etchant with its waters, each at 1 mol/L but for water, which is pure. Every method's barrier is along the path whose top is the lowest found by ωB97M-V, though it may start from a minimum beside that path, and every method's highest free energy is on that same path, which needn't be the lowest by the other methods. These calculations missed their check against measurements. ωB97M-V's barriers are 13 kJ/mol (17%) off on average for molecules in water, and order 49 of 53 clearly different pairs rightly, but its differences are about as far off as the measured ones are large. Against films' etch rates it's 27 kJ/mol (30%) off for Si, Ge and their compounds, and 44 (54%) too low for metals' oxides. It orders only 24 of 35 clear pairs of films rightly, and wrongly makes nitride faster than silica in dilute HF, and Ge slower than Si in H₂O₂."], "members": [{"member": "Si(SiH₃)(OH)₂–SiH₃", "note": "Associative.", "ωB97M-V": 28.5, "PBE0-D3(BJ)": 38.3, "r²SCAN-D4": 35.0, "LC-ωPBE-D3(BJ)": 49.8, "CCSD(T)": 35.7, "ωB97M-V in C-PCM": 27.0}, {"member": "Si(GeH₃)(OH)₂–GeH₃", "note": "Associative.", "ωB97M-V": 18.7, "PBE0-D3(BJ)": 29.8, "r²SCAN-D4": 24.5, "LC-ωPBE-D3(BJ)": 34.5, "ωB97M-V in C-PCM": 16.4}, {"member": "Ge(SiH₃)(OH)₂–SiH₃", "note": "Associative.", "ωB97M-V": 107.5, "PBE0-D3(BJ)": 108.5, "r²SCAN-D4": 103.5, "LC-ωPBE-D3(BJ)": 126.0, "CCSD(T)": 115.0, "ωB97M-V in C-PCM": 96.2}, {"member": "Ge(GeH₃)(OH)₂–GeH₃", "note": "Associative.", "ωB97M-V": 106.6, "PBE0-D3(BJ)": 103.0, "r²SCAN-D4": 86.7, "LC-ωPBE-D3(BJ)": 119.0, "ωB97M-V in C-PCM": 89.3}], "agreement": {"margin": 4.0, "all methods": {"on_each_member's_sign": {"agree": 4, "disagree": 0}, "on_each_pair's_order": {"agree": 5, "disagree": 0, "too_close_to_tell": 1}}, "PBE0-D3(BJ) against ωB97M-V": {"on_each_member's_sign": {"agree": 4, "disagree": 0}, "on_each_pair's_order": {"agree": 5, "disagree": 0, "too_close_to_tell": 1}, "mean_difference": 4.58, "mean_absolute_difference_as_percent_of_the_mean_size": 9.8, "mean_absolute_difference_in_changes_between_members_as_percent_of_their_mean_size": 15.4}, "r²SCAN-D4 against ωB97M-V": {"on_each_member's_sign": {"agree": 4, "disagree": 0}, "on_each_pair's_order": {"agree": 5, "disagree": 0, "too_close_to_tell": 1}, "mean_difference": -2.9, "mean_absolute_difference_as_percent_of_the_mean_size": 13.9, "mean_absolute_difference_in_changes_between_members_as_percent_of_their_mean_size": 25.8}, "LC-ωPBE-D3(BJ) against ωB97M-V": {"on_each_member's_sign": {"agree": 4, "disagree": 0}, "on_each_pair's_order": {"agree": 5, "disagree": 0, "too_close_to_tell": 1}, "mean_difference": 17.0, "mean_absolute_difference_as_percent_of_the_mean_size": 26.0, "mean_absolute_difference_in_changes_between_members_as_percent_of_their_mean_size": 8.5}, "ωB97M-V in C-PCM against ωB97M-V": {"on_each_member's_sign": {"agree": 4, "disagree": 0}, "on_each_pair's_order": {"agree": 5, "disagree": 0, "too_close_to_tell": 1}, "mean_difference": -8.1, "mean_absolute_difference_as_percent_of_the_mean_size": 12.4, "mean_absolute_difference_in_changes_between_members_as_percent_of_their_mean_size": 16.4}, "CCSD(T) against ωB97M-V": {"on_each_member's_sign": {"agree": 2, "disagree": 0}, "on_each_pair's_order": {"agree": 1, "disagree": 0}, "mean_difference": 7.35, "mean_absolute_difference_as_percent_of_the_mean_size": 10.8, "mean_absolute_difference_in_changes_between_members_as_percent_of_their_mean_size": 0.4}}}, {"quantity": "the path's highest free energy above the separate reactants at 25 °C, in kJ/mol", "methods_and_checks": ["Each cluster is a free molecule, whose name gives the bond that breaks after a dash, or as atoms 1 and 2 of its SMILES, and one step's rate isn't a film's etch rate. The functionals' values are def2-TZVPD single points by PySCF 2.15.1, in SMD water unless another continuum is named, on B3LYP-D4's structures, which a learned potential proposed, and with B3LYP-D4's vibrations. Any CCSD(T) is Psi4 1.11's DLPNO, with MP2's correction to the basis limit and ωB97M-V's solvation. The separate reactants are the cluster alone, and the etchant with its waters, each at 1 mol/L but for water, which is pure. Every method's barrier is along the path whose top is the lowest found by ωB97M-V, though it may start from a minimum beside that path, and every method's highest free energy is on that same path, which needn't be the lowest by the other methods. These calculations missed their check against measurements. ωB97M-V's barriers are 13 kJ/mol (17%) off on average for molecules in water, and order 49 of 53 clearly different pairs rightly, but its differences are about as far off as the measured ones are large. Against films' etch rates it's 27 kJ/mol (30%) off for Si, Ge and their compounds, and 44 (54%) too low for metals' oxides. It orders only 24 of 35 clear pairs of films rightly, and wrongly makes nitride faster than silica in dilute HF, and Ge slower than Si in H₂O₂."], "members": [{"member": "Si(SiH₃)(OH)₂–SiH₃", "ωB97M-V": 28.5, "PBE0-D3(BJ)": 36.2, "r²SCAN-D4": 27.7, "LC-ωPBE-D3(BJ)": 49.8, "CCSD(T)": 35.7, "ωB97M-V in C-PCM": 25.3}, {"member": "Si(GeH₃)(OH)₂–GeH₃", "ωB97M-V": 18.7, "PBE0-D3(BJ)": 26.5, "r²SCAN-D4": 16.3, "LC-ωPBE-D3(BJ)": 34.5, "ωB97M-V in C-PCM": 14.2}, {"member": "Ge(SiH₃)(OH)₂–SiH₃", "ωB97M-V": 107.5, "PBE0-D3(BJ)": 108.5, "r²SCAN-D4": 103.3, "LC-ωPBE-D3(BJ)": 126.0, "CCSD(T)": 115.0, "ωB97M-V in C-PCM": 96.2}, {"member": "Ge(GeH₃)(OH)₂–GeH₃", "ωB97M-V": 106.6, "PBE0-D3(BJ)": 103.0, "r²SCAN-D4": 86.7, "LC-ωPBE-D3(BJ)": 119.0, "ωB97M-V in C-PCM": 89.3}], "agreement": {"margin": 4.0, "all methods": {"on_each_member's_sign": {"agree": 4, "disagree": 0}, "on_each_pair's_order": {"agree": 5, "disagree": 0, "too_close_to_tell": 1}}, "PBE0-D3(BJ) against ωB97M-V": {"on_each_member's_sign": {"agree": 4, "disagree": 0}, "on_each_pair's_order": {"agree": 5, "disagree": 0, "too_close_to_tell": 1}, "mean_difference": 3.23, "mean_absolute_difference_as_percent_of_the_mean_size": 7.7, "mean_absolute_difference_in_changes_between_members_as_percent_of_their_mean_size": 11.9}, "r²SCAN-D4 against ωB97M-V": {"on_each_member's_sign": {"agree": 4, "disagree": 0}, "on_each_pair's_order": {"agree": 5, "disagree": 0, "too_close_to_tell": 1}, "mean_difference": -6.82, "mean_absolute_difference_as_percent_of_the_mean_size": 10.4, "mean_absolute_difference_in_changes_between_members_as_percent_of_their_mean_size": 17.2}, "LC-ωPBE-D3(BJ) against ωB97M-V": {"on_each_member's_sign": {"agree": 4, "disagree": 0}, "on_each_pair's_order": {"agree": 5, "disagree": 0, "too_close_to_tell": 1}, "mean_difference": 17.0, "mean_absolute_difference_as_percent_of_the_mean_size": 26.0, "mean_absolute_difference_in_changes_between_members_as_percent_of_their_mean_size": 8.5}, "ωB97M-V in C-PCM against ωB97M-V": {"on_each_member's_sign": {"agree": 4, "disagree": 0}, "on_each_pair's_order": {"agree": 5, "disagree": 0, "too_close_to_tell": 1}, "mean_difference": -9.07, "mean_absolute_difference_as_percent_of_the_mean_size": 13.9, "mean_absolute_difference_in_changes_between_members_as_percent_of_their_mean_size": 14.3}, "CCSD(T) against ωB97M-V": {"on_each_member's_sign": {"agree": 2, "disagree": 0}, "on_each_pair's_order": {"agree": 1, "disagree": 0}, "mean_difference": 7.35, "mean_absolute_difference_as_percent_of_the_mean_size": 10.8, "mean_absolute_difference_in_changes_between_members_as_percent_of_their_mean_size": 0.4}}}]}